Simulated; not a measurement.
{"material": "amorphous Si₉₁Mg₉ oxide", "family": "silicate, aluminate and oxynitride glasses", "design": {"Al": 0, "Mg": 9, "Sr": 0, "La": 0, "Y": 0, "Sc": 0, "Ta": 0, "Ti": 0, "nitrogen": 0}, "nominal_atomic_percent": {"Si": 31.27, "Mg": 3.09, "O": 65.64}, "method": "One small cell of this glass, which a learned potential quenched from the melt. r²SCAN in the DFT code relaxed the atoms without spin, in a cell whose volume the potential had set, and HSE06 was run on the result. A gap lies between a cell's highest filled and lowest empty levels at Γ, so tail and defect states count. The formation energy is from the elements' crystals and O₂ and N₂ molecules, with no correction. The quench is many orders of magnitude faster than any real melt's, and the glass has no hydrogen or pores, so a deposited film may be denser or lighter. This composition may crystallise or unmix when it is really melted.", "check_against_measurements": "None of these values has been checked against measurements.", "atoms_in_the_cell": {"Mg": 3, "O": 53, "Si": 25}, "shows_crystalline_order": false, "formation_energy_ev_per_atom": -2.872, "r2scan_gap_ev": 4.83, "hse06_gap_ev": 5.9, "relaxation": {"converged": true, "steps": 7, "energy_change_ev": -0.087, "largest_force_left_ev_per_angstrom": 0.049}, "structure_from_the_learned_potential": {"cubic_cell_side_angstrom": 10.603, "positions_angstrom": {"Mg": [[8.584, 6.144, 4.441], [6.081, 0.302, 3.008], [7.138, 8.256, 2.086]], "O": [[3.916, 8.718, 10.205], [8.062, 0.077, 10.225], [6.961, 4.162, 1.439], [6.067, 5.914, 7.444], [1.583, 6.328, 6.379], [4.806, 4.928, 4.244], [6.468, 8.565, 7.968], [7.215, 9.433, 3.702], [2.227, 8.942, 6.3], [9.033, 5.737, 0.694], [1.562, 3.62, 6.52], [1.366, 1.748, 8.444], [8.035, 4.135, 7.642], [8.967, 7.248, 2.819], [6.614, 6.786, 1.099], [2.043, 2.239, 0.256], [8.008, 10.014, 6.619], [7.286, 7.456, 5.616], [3.833, 7.019, 5.491], [1.379, 8.12, 9.564], [2.519, 1.888, 2.772], [5.163, 0.404, 10.149], [10.6, 5.033, 8.166], [5.904, 0.799, 7.496], [9.889, 8.306, 0.486], [4.383, 0.28, 3.828], [1.802, 10.146, 3.905], [5.794, 9.551, 1.469], [9.877, 9.216, 8.491], [5.983, 2.763, 3.41], [5.754, 2.941, 5.86], [10.49, 10.026, 5.995], [3.294, 7.249, 8.132], [5.54, 3.42, 8.333], [5.58, 9.424, 5.764], [6.97, 5.147, 9.732], [2.874, 6.373, 0.171], [0.709, 10.514, 10.299], [1.813, 1.05, 5.963], [3.246, 10.312, 1.524], [9.307, 1.076, 7.952], [4.424, 3.077, 1.239], [0.762, 6.534, 1.798], [10.025, 2.098, 10.211], [3.655, 2.148, 7.293], [6.578, 1.537, 1.409], [3.2, 6.528, 2.873], [9.885, 5.219, 5.913], [2.22, 4.357, 1.789], [5.531, 7.505, 3.715], [7.42, 4.688, 4.623], [8.527, 6.741, 7.713], [7.329, 2.191, 9.597]], "Si": [[4.308, 6.456, 4.056], [2.084, 2.157, 7.076], [2.808, 2.884, 1.529], [7.392, 5.52, 0.619], [2.893, 7.595, 9.681], [6.057, 3.909, 4.596], [5.938, 3.013, 1.825], [3.009, 0.328, 3.055], [6.376, 8.512, 4.695], [6.658, 0.934, 10.474], [1.456, 10.15, 5.509], [4.505, 9.85, 0.575], [0.115, 9.046, 9.884], [9.825, 6.958, 1.461], [0.78, 5.001, 6.706], [2.752, 7.432, 6.608], [2.274, 5.967, 1.64], [9.15, 5.266, 7.444], [5.235, 2.281, 7.218], [6.597, 4.608, 8.302], [9.478, 10.2, 7.253], [7.031, 7.206, 7.255], [8.772, 1.408, 9.448], [0.937, 1.497, 9.977], [6.444, 9.949, 7.041]]}}, "structure_relaxed_by_dft": {"cubic_cell_side_angstrom": 10.603, "positions_angstrom": {"Mg": [[8.6, 6.127, 4.397], [6.103, 0.31, 3.035], [7.142, 8.271, 2.061]], "O": [[3.959, 8.743, 10.189], [8.061, 0.072, 10.252], [6.932, 4.183, 1.456], [6.05, 5.902, 7.45], [1.571, 6.324, 6.438], [4.777, 4.933, 4.247], [6.444, 8.559, 7.96], [7.223, 9.415, 3.704], [2.202, 8.937, 6.303], [9.029, 5.713, 0.669], [1.552, 3.615, 6.532], [1.344, 1.738, 8.444], [8.011, 4.14, 7.61], [9.001, 7.22, 2.789], [6.617, 6.792, 1.098], [2.048, 2.212, 0.254], [8.011, 9.997, 6.626], [7.266, 7.455, 5.619], [3.799, 7.023, 5.484], [1.408, 8.124, 9.565], [2.509, 1.894, 2.782], [5.174, 0.448, 10.163], [10.568, 5.0, 8.178], [5.912, 0.8, 7.478], [9.875, 8.27, 0.447], [4.394, 0.32, 3.814], [1.821, 10.143, 3.909], [5.817, 9.593, 1.475], [9.899, 9.181, 8.466], [5.975, 2.768, 3.43], [5.745, 2.96, 5.867], [10.486, 10.037, 5.991], [3.325, 7.271, 8.128], [5.529, 3.407, 8.346], [5.581, 9.443, 5.755], [6.968, 5.161, 9.724], [2.931, 6.394, 0.159], [0.686, 10.505, 10.284], [1.821, 1.046, 5.959], [3.256, 10.338, 1.519], [9.311, 1.048, 7.99], [4.434, 3.024, 1.252], [0.781, 6.508, 1.735], [10.02, 2.11, 10.229], [3.646, 2.148, 7.302], [6.615, 1.546, 1.444], [3.191, 6.54, 2.854], [9.884, 5.238, 5.917], [2.253, 4.354, 1.748], [5.508, 7.514, 3.72], [7.388, 4.721, 4.623], [8.5, 6.731, 7.719], [7.352, 2.199, 9.638]], "Si": [[4.29, 6.458, 4.045], [2.074, 2.152, 7.078], [2.818, 2.861, 1.527], [7.385, 5.524, 0.627], [2.929, 7.619, 9.68], [6.038, 3.928, 4.596], [5.944, 3.009, 1.841], [3.021, 0.344, 3.058], [6.364, 8.512, 4.689], [6.673, 0.946, 10.515], [1.45, 10.152, 5.5], [4.518, 9.879, 0.582], [0.12, 9.028, 9.875], [9.838, 6.922, 1.427], [0.763, 4.994, 6.733], [2.741, 7.438, 6.618], [2.3, 5.961, 1.606], [9.134, 5.267, 7.445], [5.226, 2.283, 7.218], [6.589, 4.599, 8.31], [9.485, 10.193, 7.258], [7.003, 7.196, 7.251], [8.776, 1.4, 9.477], [0.919, 1.49, 9.983], [6.444, 9.941, 7.035]]}}, "run_times": ["a learned potential's quench at 7 K/ps in LAMMPS, 4 melts to a run, 4 runs (399 to 401 atoms): 4,793 to 4,873 s each on 4 vCPUs (AMD EPYC).", "a learned potential's quench of 6 small cells in LAMMPS (79 atoms): 282 s on 4 vCPUs (AMD EPYC).", "r²SCAN relaxation, 6 runs (79 to 81 atoms): 19 to 45 s each on 16 vCPUs (AMD EPYC, Intel Xeon).", "r²SCAN single point, 6 runs (79 to 81 atoms): 5 to 12 s each on 16 vCPUs (AMD EPYC).", "HSE06 single point, 6 runs (79 to 81 atoms): 13 to 23 s each on 16 vCPUs (AMD EPYC, Intel Xeon)."]}